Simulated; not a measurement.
{"formula": "SrMn3As3", "space_group": "P6_3/m", "property": "magnetic ground state among collinear orders", "method": {"name": "r²SCAN", "program": "dft", "known_error": "On metals of V to Ni other than oxides and halides in our tests, it told rightly whether a magnet has a net moment or is an antiferromagnet in 82 of 96, made strong magnets' net moments 14% too large on average, and gave moments to 13 of 22 that have no magnetic order. Its competing phases and elements may have used any of our builds. Put on one zero, their energies agreed within 0.13 meV per atom in nine of ten, but about one magnetic run in fifty ended in another state."}, "notes": ["The moments are spins alone, and a site's is that within a sphere whose radius is about 0.4 of its atom's shortest bond.", "Plain r²SCAN's moments in the antiferromagnetic metals that we tested were about right where the measured ones are large, but 1 to 2 μB too high where those are about 2 μB or less. Plain r²SCAN also gives moments, small or large, to many metals that have no magnetic order.", "r²SCAN's large moments on Mn made several metals' volumes over 5% too large in our tests."], "caution": "Some of these results are doubtful; see the notes after them.", "structure": {"cell": {"a": 8.659, "c": 4.452}, "sites": [["Sr", "2c", "1/3", "2/3", 0.25], ["Mn", "6h", 0.0462, 0.2087, 0.25], ["As", "6h", 0.363, 0.2853, 0.25]], "relaxed_in": "r²SCAN", "starting_structure": "a guess, made by putting other elements into a known structure and scaling its cell"}, "values": {"magnetic_order": "antiferromagnetic", "kind_of_order_is_decided_in_this_method": true, "net_moment_μB_per_formula_unit": 0.0, "site_moments_μB": {"Mn": [3.39, -3.39]}, "list_of_orders": [{"order": "the ground state's order (spins opposed in all of the Mn–Mn pairs at 2.88 Å and 1/3 at 5.72 Å)", "energy_meV_per_magnetic_atom": -67}, {"order": "spins opposed in all of the Mn–Mn pairs at 2.88 Å and all at 5.72 Å", "energy_meV_per_magnetic_atom": -65}, {"order": "spins opposed in 2/3 of the Mn–Mn pairs at 2.88 Å and none at 5.72 Å", "energy_meV_per_magnetic_atom": -36}, {"order": "spins opposed in 2/3 of the Mn–Mn pairs at 2.88 Å and 2/3 at 5.72 Å", "energy_meV_per_magnetic_atom": -31}, {"order": "parallel spins", "energy_meV_per_magnetic_atom": 0}]}, "ground_state": {"method": "r²SCAN", "program": "dft", "energy_above_hull_meV_per_atom": 108}, "notes_on_the_results": {"notes": ["By their coarse meshes of k-points, the list's energies can be several meV off.", "Spins are opposed in all of the Mn–Mn pairs at 2.77 Å and in none at 2.85 Å.", "This is the lowest state found from 18 collinear starts. The list's distances and energies, per Mn, are from rougher runs with fewer k-points, on the structure relaxed from parallel spins. With the two compared states relaxed and with the full k-points, this state lies 126 meV per Mn below parallel spins. The list leaves out further states, from −24 up."]}}